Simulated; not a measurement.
{"formula": "NbRu6In5", "space_group": "Cmmm", "property": "orbital make-up of the electronic states", "method": {"name": "r²SCAN, with Löwdin's projections of the states", "program": "our DFT code", "known_error": "In our tests on 61 crystals, our DFT code and VASP agreed within 0.05 eV on a centre and 1 point on a share nine times in ten, but another choice of orbitals often changes a share by 10 to 60% of itself, and typically moves a centre by 0.1 eV, or by 0.3 for an early metal's d and 0.7 for a metal's p."}, "notes": ["Our DFT code projects the states on free atoms' orbitals, made orthogonal by Löwdin's method, and our own script averages over energy, so counts and shares are approximate.", "A shell's centre is the mean energy of the middle 80% of its filled states, over all its element's atoms, and its marks are the means around their 10% and 90% points. Its count includes its share of the bonds, so a formally empty shell has one too.", "Energies are from the Fermi level, and states are counted down to −12 eV, or −17 for Nb 4d, In 5s and In 5p. A shell may have gaps between its marks, so its centre is a mean and needn't be a level. Weight in a distant band can pull a mark far out, and the centre too.", "Densities of states are of both spins, and are converged to about 5%, except beside narrow peaks and in dips. Those at the Fermi level are averaged over about 0.1 eV, so beside a steep edge they take in its tail.", "The rest of the states lies in shells that aren't named, such as most elements' outer s, or in no orbital, as between the atoms. Most metals' empty p shells aren't projected on, so their neighbours' counts and shares take in part of that weight.", "These states are calculated without spin–orbit coupling, which would split In 5p."], "values": {"filled_shells": {"Nb 4d": {"electrons_per_atom": 3.8, "centre_eV": -2.82, "lower_mark_eV": -4.9, "upper_mark_eV": -1.4}, "Ru 4d": {"electrons_per_atom": 7.5, "centre_eV": -1.78, "lower_mark_eV": -4.0, "upper_mark_eV": -0.4}, "In 5s": {"electrons_per_atom": 0.9, "centre_eV": -6.46, "lower_mark_eV": -8.6, "upper_mark_eV": -3.6}, "In 5p": {"electrons_per_atom": 2.0, "centre_eV": -3.47, "lower_mark_eV": -7.0, "upper_mark_eV": -1.1}}, "states_at_the_fermi_level_per_eV_per_atom": 0.62, "mean_states_per_eV_per_atom_in_ranges_from_the_fermi_level": {"−1.5 to 0 eV": 1.32, "−0.3 to 0 eV": 1.12, "0 to 0.3 eV": 0.44, "0 to 1.5 eV": 0.31}, "shares_at_the_fermi_level_percent": {"Ru 4d": 80, "In 5p": 10, "Nb 4d": 4, "In 5s": 1, "the rest": 5}, "states_at_the_fermi_level_per_eV_per_atom_of_its_element": {"Nb 4d": 0.28, "Ru 4d": 0.99, "In 5s": 0.016, "In 5p": 0.15}}, "structure": {"cell": {"a": 4.509, "b": 13.506, "c": 6.403}, "sites": [["Nb", "2a", 0, 0, 0], ["Ru", "4l", 0, 0.5, 0.2454], ["Ru", "8n", 0, 0.164, 0.2459], ["In", "2d", 0, 0, 0.5], ["In", "4i", 0, 0.3341, 0], ["In", "4j", 0, 0.3332, 0.5]], "relaxed_in": "r²SCAN", "starting_structure": "a guess, made by putting other elements into a known structure and scaling its cell"}, "ground_state": {"method": "r²SCAN", "program": "our DFT code", "energy_above_hull_meV_per_atom": 105, "magnetic_order": "none"}, "notes_on_the_results": {"notes": ["Within 1.5 eV of the Fermi level the density of states, per eV and atom and averaged over about 0.1 eV, is highest (1.49) at −1.00 eV. Within 1.5 eV of the Fermi level it is lowest (0.17) at +0.95 eV."]}, "run_times": {"this_property": ["Our DFT code, r²SCAN single point with density of states (12 atoms, 384 k-points, 2,250-point k-mesh for the density of states): 41 s on 16 vCPUs (AMD EPYC)."]}}